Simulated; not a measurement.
{"series": "Diffusion of W along the Σ5 (310)[001] symmetric tilt boundary of metals", "what_changes": "the host", "about": "These values are gathered from the members' own records, and the series may have further members that aren't given here. A pair of members is compared in the methods that have both. The methods disagree on it if two put it in opposite orders, each by more than any stated margin, and it's otherwise too close to tell if one is within that margin. Signs are counted likewise. A percentage is null where the mean size is within the margin. Agreement between methods doesn't show that they're right.", "quantities": [{"quantity": "activation energy in the easiest direction, in eV", "methods_and_checks": [{"for": ["Co (fcc)"], "about": "Each activation energy counts from the lowest state in its own cell, so a boundary that binds the mover can have a higher one than the crystal and still carry more. H, B, C, N and O were made to travel only as interstitials. This sort missed its lab check, of activation energies in metals. Differences between guests in one metal were off by 0.41 eV, or 148% of their measured size. Differences between metals' self-diffusion were off by 0.50 eV, or 54% of their measured size. Most guests' measurements are of the triple product, which includes segregation, and were compared with the route's top over the guest in the perfect crystal. The median of three of our higher-energy boundaries stood for a polycrystal. Each was taken in its easiest direction, though a real polycrystal needs the harder ones too."}, {"for": ["Cu (fcc)", "Mo (bcc)", "Rh (fcc)", "Ir (fcc)"], "about": "r²SCAN forms and saddles in the DFT code, from a learned potential's search, with the other methods as single points on those structures, scaled to their own lattices. They're at 0 K, with one defect in a small periodic cell. Each activation energy counts from the lowest state in its own cell, so a boundary that binds the mover can have a higher one than the crystal and still carry more. H, B, C, N and O were made to travel only as interstitials. This sort missed its lab check, of activation energies in metals. Differences between guests in one metal were off by 0.41 eV, or 148% of their measured size. Differences between metals' self-diffusion were off by 0.50 eV, or 54% of their measured size. Most guests' measurements are of the triple product, which includes segregation, and were compared with the route's top over the guest in the perfect crystal. The median of three of our higher-energy boundaries stood for a polycrystal. Each was taken in its easiest direction, though a real polycrystal needs the harder ones too."}], "members": [{"member": "Co (fcc)"}, {"member": "Cu (fcc)", "r²SCAN": 1.61, "PBEsol": 1.61, "RPBE": 1.3}, {"member": "Mo (bcc)", "note": "For W as an interstitial, or on a site beside an interstitial Mo atom, at the boundary: at its highest point along [001] the two sides have sheared by 0.4 Å, which one defect couldn't do to a wide boundary, so that barrier may depend on the cell's width.", "r²SCAN": 3.13, "PBEsol": 2.85, "RPBE": 2.81}, {"member": "Rh (fcc)", "note": "For W as an interstitial, or on a site beside an interstitial Rh atom, at the boundary: its highest hop along [001] moves 7 atoms at once, by 9.6 Å in all, in a cell only 9.7 Å wide, so its barrier may depend on that width.", "r²SCAN": 1.7, "PBEsol": 1.8, "RPBE": 1.54}, {"member": "Ir (fcc)", "r²SCAN": 2.73, "PBEsol": 2.77, "RPBE": 2.5}]}, {"quantity": "segregation energy of the lowest state, in eV (negative where it's bound)", "methods_and_checks": [{"for": ["Co (fcc)"], "about": "Each activation energy counts from the lowest state in its own cell, so a boundary that binds the mover can have a higher one than the crystal and still carry more. H, B, C, N and O were made to travel only as interstitials. This sort missed its lab check, of activation energies in metals. Differences between guests in one metal were off by 0.41 eV, or 148% of their measured size. Differences between metals' self-diffusion were off by 0.50 eV, or 54% of their measured size. Most guests' measurements are of the triple product, which includes segregation, and were compared with the route's top over the guest in the perfect crystal. The median of three of our higher-energy boundaries stood for a polycrystal. Each was taken in its easiest direction, though a real polycrystal needs the harder ones too."}, {"for": ["Cu (fcc)", "Mo (bcc)", "Rh (fcc)", "Ir (fcc)"], "about": "r²SCAN forms and saddles in the DFT code, from a learned potential's search, with the other methods as single points on those structures, scaled to their own lattices. They're at 0 K, with one defect in a small periodic cell. Each activation energy counts from the lowest state in its own cell, so a boundary that binds the mover can have a higher one than the crystal and still carry more. H, B, C, N and O were made to travel only as interstitials. This sort missed its lab check, of activation energies in metals. Differences between guests in one metal were off by 0.41 eV, or 148% of their measured size. Differences between metals' self-diffusion were off by 0.50 eV, or 54% of their measured size. Most guests' measurements are of the triple product, which includes segregation, and were compared with the route's top over the guest in the perfect crystal. The median of three of our higher-energy boundaries stood for a polycrystal. Each was taken in its easiest direction, though a real polycrystal needs the harder ones too."}], "members": [{"member": "Co (fcc)"}, {"member": "Cu (fcc)", "r²SCAN": -0.72, "PBEsol": -0.73, "RPBE": -0.45}, {"member": "Mo (bcc)", "note": "For W as an interstitial, or on a site beside an interstitial Mo atom, at the boundary: at its highest point along [001] the two sides have sheared by 0.4 Å, which one defect couldn't do to a wide boundary, so that barrier may depend on the cell's width.", "r²SCAN": 0.0, "PBEsol": 0.0, "RPBE": 0.0}, {"member": "Rh (fcc)", "note": "For W as an interstitial, or on a site beside an interstitial Rh atom, at the boundary: its highest hop along [001] moves 7 atoms at once, by 9.6 Å in all, in a cell only 9.7 Å wide, so its barrier may depend on that width.", "r²SCAN": -0.22, "PBEsol": -0.22, "RPBE": -0.2}, {"member": "Ir (fcc)", "r²SCAN": -0.32, "PBEsol": -0.31, "RPBE": -0.29}]}, {"quantity": "activation energy in the easiest direction less the perfect crystal's, in eV", "methods_and_checks": [{"for": ["Co (fcc)"], "about": "Each activation energy counts from the lowest state in its own cell, so a boundary that binds the mover can have a higher one than the crystal and still carry more. H, B, C, N and O were made to travel only as interstitials. This sort missed its lab check, of activation energies in metals. Differences between guests in one metal were off by 0.41 eV, or 148% of their measured size. Differences between metals' self-diffusion were off by 0.50 eV, or 54% of their measured size. Most guests' measurements are of the triple product, which includes segregation, and were compared with the route's top over the guest in the perfect crystal. The median of three of our higher-energy boundaries stood for a polycrystal. Each was taken in its easiest direction, though a real polycrystal needs the harder ones too."}, {"for": ["Cu (fcc)", "Mo (bcc)", "Rh (fcc)", "Ir (fcc)"], "about": "r²SCAN forms and saddles in the DFT code, from a learned potential's search, with the other methods as single points on those structures, scaled to their own lattices. They're at 0 K, with one defect in a small periodic cell. Each activation energy counts from the lowest state in its own cell, so a boundary that binds the mover can have a higher one than the crystal and still carry more. H, B, C, N and O were made to travel only as interstitials. This sort missed its lab check, of activation energies in metals. Differences between guests in one metal were off by 0.41 eV, or 148% of their measured size. Differences between metals' self-diffusion were off by 0.50 eV, or 54% of their measured size. Most guests' measurements are of the triple product, which includes segregation, and were compared with the route's top over the guest in the perfect crystal. The median of three of our higher-energy boundaries stood for a polycrystal. Each was taken in its easiest direction, though a real polycrystal needs the harder ones too."}], "members": [{"member": "Co (fcc)"}, {"member": "Cu (fcc)", "r²SCAN": -0.66, "PBEsol": -0.75, "RPBE": -0.81}, {"member": "Mo (bcc)", "note": "For W as an interstitial, or on a site beside an interstitial Mo atom, at the boundary: at its highest point along [001] the two sides have sheared by 0.4 Å, which one defect couldn't do to a wide boundary, so that barrier may depend on the cell's width.", "r²SCAN": -1.58, "PBEsol": -1.62, "RPBE": -1.4}, {"member": "Rh (fcc)", "note": "For W as an interstitial, or on a site beside an interstitial Rh atom, at the boundary: its highest hop along [001] moves 7 atoms at once, by 9.6 Å in all, in a cell only 9.7 Å wide, so its barrier may depend on that width.", "r²SCAN": -2.48, "PBEsol": -2.64, "RPBE": -2.36}, {"member": "Ir (fcc)", "r²SCAN": -2.13, "PBEsol": -2.39, "RPBE": -2.08}]}, {"quantity": "activation energy of that mover's dilute flux in the easiest direction less the perfect crystal's, in eV (with the segregation energy counted)", "methods_and_checks": [{"for": ["Co (fcc)"], "about": "Each activation energy counts from the lowest state in its own cell, so a boundary that binds the mover can have a higher one than the crystal and still carry more. H, B, C, N and O were made to travel only as interstitials. This sort missed its lab check, of activation energies in metals. Differences between guests in one metal were off by 0.41 eV, or 148% of their measured size. Differences between metals' self-diffusion were off by 0.50 eV, or 54% of their measured size. Most guests' measurements are of the triple product, which includes segregation, and were compared with the route's top over the guest in the perfect crystal. The median of three of our higher-energy boundaries stood for a polycrystal. Each was taken in its easiest direction, though a real polycrystal needs the harder ones too."}, {"for": ["Cu (fcc)", "Mo (bcc)", "Rh (fcc)", "Ir (fcc)"], "about": "r²SCAN forms and saddles in the DFT code, from a learned potential's search, with the other methods as single points on those structures, scaled to their own lattices. They're at 0 K, with one defect in a small periodic cell. Each activation energy counts from the lowest state in its own cell, so a boundary that binds the mover can have a higher one than the crystal and still carry more. H, B, C, N and O were made to travel only as interstitials. This sort missed its lab check, of activation energies in metals. Differences between guests in one metal were off by 0.41 eV, or 148% of their measured size. Differences between metals' self-diffusion were off by 0.50 eV, or 54% of their measured size. Most guests' measurements are of the triple product, which includes segregation, and were compared with the route's top over the guest in the perfect crystal. The median of three of our higher-energy boundaries stood for a polycrystal. Each was taken in its easiest direction, though a real polycrystal needs the harder ones too."}], "members": [{"member": "Co (fcc)"}, {"member": "Cu (fcc)", "r²SCAN": -1.38, "PBEsol": -1.47, "RPBE": -1.27}, {"member": "Mo (bcc)", "note": "For W as an interstitial, or on a site beside an interstitial Mo atom, at the boundary: at its highest point along [001] the two sides have sheared by 0.4 Å, which one defect couldn't do to a wide boundary, so that barrier may depend on the cell's width.", "r²SCAN": -1.58, "PBEsol": -1.61, "RPBE": -1.4}, {"member": "Rh (fcc)", "note": "For W as an interstitial, or on a site beside an interstitial Rh atom, at the boundary: its highest hop along [001] moves 7 atoms at once, by 9.6 Å in all, in a cell only 9.7 Å wide, so its barrier may depend on that width.", "r²SCAN": -2.7, "PBEsol": -2.86, "RPBE": -2.55}, {"member": "Ir (fcc)", "r²SCAN": -2.45, "PBEsol": -2.7, "RPBE": -2.37}]}]}